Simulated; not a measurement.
{"property": "energy of a planar fault", "host": "GaN", "host_structure": "wurtzite", "fault": "inversion domain boundary of the type IDB* on (1 0 -1 0)", "condition": "2×10²⁰ free electrons per cm³", "series": ["The inversion domain boundary of the type IDB* on (1 0 -1 0) in wurtzite GaN, by free carriers"], "definition": "The energy is the excess over the perfect crystal, for each unit of the fault's area. The two elements change places across the boundary, and one side is shifted by c/2, so that as built no like atoms bond. The carriers have a uniform background of opposite charge in place of dopants, in the neutral crystal's lattice. The smearing weakens their binding, and a deep level can draw only on the carriers of this short cell.", "method": "r²SCAN, with plane waves and PAW, in a periodic cell of 88 atoms with no vacuum, and two boundaries in its 61 Å. Its structure was searched for in the unstrained neutral crystal. The learned potential PET-MAD relaxed 4 shaken starts, and 4 in cells doubled in the plane. r²SCAN relaxed the ideal structure, the potential's lowest and a shake of the best, with the atoms and the cell's third vector free. No atom was added or removed. The best was then shaken and relaxed again with the free carriers, so a quite different form that this favours would be missed. The plane waves faded out smoothly about a cutoff of 510 eV, with Gaussian smearing of 0.1 eV, and energies are taken to zero width. It was relaxed on 16×10×1 k-points, and its energy is on 32×20×2. The DFT code's search for lower electronic states ran on each final structure, and included magnetic ones. HSE06 repeated it as single points on r²SCAN's structures, at 480 eV. HSE06 took the coarser mesh, and its energies add r²SCAN's change from that to the finer one. There is no spin–orbit coupling, and no vibration or temperature. Neighbours are listed out to 2.37 Å, or to 1.22 times the nearest one's distance if that is more.", "known_errors": "Boundaries of this sort haven't been checked against measurements. Cells half as long again moved 14 faults' energies by 1.2 mJ/m² (0.5%) on average, and at most by 9 (2.5%). A search with about three times the starts changed none of 19 boundaries drawn at random. The effect of strain or of carriers hasn't been checked against measurements.", "doubts": ["Some of these results are doubtful; see the notes after them."], "fault_energy_mJ_per_m2": {"r2SCAN": 324, "HSE06": 310, "PBEsol": null, "LDA": null}, "agreement": "The methods agree on the sign. They span 14, or 4% of their mean size.", "at_the_fault_r2SCAN": {"energy_for_each_cell_of_the_plane_meV": 334.1, "area_of_that_cell_ang2": 16.51, "on_the_coarser_mesh_mJ_per_m2": 324, "expansion_along_the_normal_ang": 0.045, "nearest_inequivalent_atoms": [{"element": "Ga", "height_ang": -4.62, "neighbours_ang": "3 N at 1.945, 1 N at 1.954", "bader_charge_e": 1.66}, {"element": "N", "height_ang": -4.62, "neighbours_ang": "3 Ga at 1.945, 1 Ga at 1.954", "bader_charge_e": -1.67}, {"element": "Ga", "height_ang": -3.71, "neighbours_ang": "2 N at 1.944, 2 N at 1.952", "bader_charge_e": 1.67}, {"element": "N", "height_ang": -3.7, "neighbours_ang": "2 Ga at 1.944, 2 Ga at 1.952", "bader_charge_e": -1.67}, {"element": "N", "height_ang": -1.86, "neighbours_ang": "2 Ga at 1.928, 1 Ga at 1.945, 1 Ga at 1.953", "bader_charge_e": -1.67}, {"element": "Ga", "height_ang": -1.85, "neighbours_ang": "2 N at 1.925, 1 N at 1.945, 1 N at 1.954", "bader_charge_e": 1.68}, {"element": "Ga", "height_ang": -0.98, "neighbours_ang": "2 N at 1.928, 1 N at 1.948, 1 N at 1.981", "bader_charge_e": 1.66}, {"element": "N", "height_ang": -0.97, "neighbours_ang": "2 Ga at 1.925, 1 Ga at 1.948, 1 Ga at 1.981", "bader_charge_e": -1.68}]}, "perfect_crystal_r2SCAN": {"space_group": "P6_3mc (186)", "unstrained_cell_to_which_the_indices_refer": {"a_ang": 3.184, "b_ang": 3.184, "c_ang": 5.184, "alpha": 90.0, "beta": 90.0, "gamma": 120.0}, "bulk_modulus_at_fixed_shape_and_sites_GPa": 197, "unstrained_gap_eV": 2.37, "atoms": [{"element": "Ga", "neighbours_ang": "3 N at 1.946, 1 N at 1.953", "bader_charge_e": 1.67}, {"element": "N", "neighbours_ang": "3 Ga at 1.946, 1 Ga at 1.953", "bader_charge_e": -1.67}]}, "structure_r2SCAN": {"space_group": "Pnnm (58)", "cell_ang": [[3.184, 0.0, 0.0], [0.0, 5.184, 0.0], [0.0, 0.0, 60.748]], "atoms_ang": ["Ga 0.000 -0.038 0.874", "N 0.000 3.193 0.875", "Ga 1.592 2.554 1.794", "N 1.592 0.601 1.794", "Ga 1.592 -0.038 3.632", "N 1.592 3.193 3.632", "Ga 0.000 2.554 4.550", "N 0.000 0.600 4.551", "Ga 0.000 -0.038 6.389", "N 0.000 3.193 6.389", "Ga 1.592 2.553 7.307", "N 1.592 0.600 7.308", "Ga 1.592 -0.037 9.148", "N 1.592 3.193 9.146", "Ga 0.000 2.550 10.057", "N 0.000 0.600 10.066", "Ga 0.000 -0.038 11.913", "N 0.000 3.201 11.899", "Ga 1.592 2.571 12.787", "N 1.592 0.590 12.795", "N 1.592 2.638 14.733", "Ga 1.592 0.656 14.741", "N 0.000 0.026 15.629", "Ga 0.000 3.266 15.615", "N 0.000 2.628 17.462", "Ga 0.000 0.678 17.470", "N 1.592 0.035 18.382", "Ga 1.592 3.264 18.379", "N 1.592 2.627 20.220", "Ga 1.592 0.674 20.221", "N 0.000 0.035 21.139", "Ga 0.000 3.266 21.138", "N 0.000 2.627 22.977", "Ga 0.000 0.674 22.977", "N 1.592 0.035 23.896", "Ga 1.592 3.266 23.896", "N 1.592 2.627 25.734", "Ga 1.592 0.674 25.734", "N 0.000 0.035 26.653", "Ga 0.000 3.266 26.653", "N 0.000 2.627 28.491", "Ga 0.000 0.674 28.491", "N 1.592 0.035 29.410", "Ga 1.592 3.266 29.410", "N 1.592 2.627 31.249", "Ga 1.592 0.674 31.248", "N 0.000 0.035 32.168", "Ga 0.000 3.266 32.167", "N 0.000 2.627 34.006", "Ga 0.000 0.674 34.006", "N 1.592 0.035 34.925", "Ga 1.592 3.266 34.924", "N 1.592 2.627 36.763", "Ga 1.592 0.673 36.763", "N 0.000 0.035 37.682", "Ga 0.000 3.266 37.680", "N 0.000 2.627 39.520", "Ga 0.000 0.672 39.522", "N 1.592 0.036 40.440", "Ga 1.592 3.270 40.431", "N 1.592 2.618 42.273", "Ga 1.592 0.674 42.287", "N 0.000 0.045 43.168", "Ga 0.000 3.248 43.161", "Ga 0.000 -0.021 45.115", "N 0.000 3.182 45.107", "Ga 1.592 2.554 45.989", "N 1.592 0.609 46.003", "Ga 1.592 -0.043 47.844", "N 1.592 3.192 47.836", "Ga 0.000 2.555 48.753", "N 0.000 0.601 48.756", "Ga 0.000 -0.039 50.595", "N 0.000 3.192 50.593", "Ga 1.592 2.554 51.512", "N 1.592 0.601 51.513", "Ga 1.592 -0.038 53.351", "N 1.592 3.193 53.351", "Ga 0.000 2.554 54.270", "N 0.000 0.601 54.270", "Ga 0.000 -0.038 56.108", "N 0.000 3.193 56.108", "Ga 1.592 2.554 57.027", "N 1.592 0.601 57.027", "Ga 1.592 -0.038 58.865", "N 1.592 3.193 58.865", "Ga 0.000 2.554 59.784", "N 0.000 0.601 59.784"]}, "notes_on_the_results": {"doubts": ["In HSE06 the DFT code warned of excitonic_instability. That is a numerical caution on a cell with little or no gap, and not a finding.", "PBEsol gave no result, as its run crashed, or ran out of time or memory.", "LDA gave no result, as its run crashed, or ran out of time or memory."]}, "run_times": ["r²SCAN relaxation of the perfect crystal, in the DFT code (4 atoms): 12 s on 8 vCPUs (AMD EPYC).", "a search of a boundary's structures on the learned potential PET-MAD (88 atoms): 112 s on 16 vCPUs (AMD EPYC).", "r²SCAN relaxation of a fault, with single points of it and of the perfect crystal, in the DFT code, in which at least one calculation stopped for want of memory (88 atoms): 1,019 s on 16 vCPUs (AMD EPYC).", "r²SCAN relaxation of a fault under its strain or carriers, with single points of it and of the perfect crystal, in the DFT code, in which at least one calculation stopped for want of memory (88 atoms): 2,491 s on 32 vCPUs (Intel Xeon).", "HSE06 single points on r²SCAN's structures, in the DFT code (88 atoms): 2,242 s on 32 vCPUs (AMD EPYC).", "PBEsol search for the perfect crystal's volume, in the DFT code (4 atoms): 4 s on 8 vCPUs (AMD EPYC).", "PBEsol single points on r²SCAN's structures, in the DFT code (88 atoms): 516 s on 32 vCPUs (Intel Xeon).", "LDA search for the perfect crystal's volume, in the DFT code (4 atoms): 4 s on 8 vCPUs (AMD EPYC).", "LDA single points on r²SCAN's structures, in the DFT code (88 atoms): 392 s on 32 vCPUs (AMD EPYC)."]}